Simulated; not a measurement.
{"formula": "Pd5GeSi", "space_group": "P4/mmm", "property": "orbital make-up of the electronic states", "method": {"name": "r²SCAN, with Löwdin's projections of the states", "program": "our DFT code", "known_error": "In our tests on 61 crystals, our DFT code and VASP agreed within 0.05 eV on a centre and 1 point on a share nine times in ten, but another choice of orbitals often changes a share by 10 to 60% of itself, and typically moves a centre by 0.1 eV, or by 0.3 for an early metal's d and 0.7 for a metal's p."}, "notes": ["Our DFT code projects the states on free atoms' orbitals, made orthogonal by Löwdin's method, and our own script averages over energy, so counts and shares are approximate.", "A shell's centre is the mean energy of the middle 80% of its filled states, over all its element's atoms, and its marks are the means around their 10% and 90% points. Its count includes its share of the bonds, so a formally empty shell has one too.", "Energies are from the Fermi level, and states are counted down to −12 eV, or −17 for Ge 4s, Ge 4p and Si 3p. A shell may have gaps between its marks, so its centre is a mean and needn't be a level. Weight in a distant band can pull a mark far out, and the centre too.", "Densities of states are of both spins, and are converged to about 5%, except beside narrow peaks and in dips. Those at the Fermi level are averaged over about 0.1 eV, so beside a steep edge they take in its tail.", "The rest of the states lies in shells that aren't named, such as most elements' outer s, or in no orbital, as between the atoms. Most metals' empty p shells aren't projected on, so their neighbours' counts and shares take in part of that weight."], "structure": {"cell": {"a": 3.919, "c": 6.816}, "sites": [["Pd", "1a", 0, 0, 0], ["Pd", "4i", 0, 0.5, 0.2892], ["Ge", "1c", 0.5, 0.5, 0], ["Si", "1b", 0, 0, 0.5]], "relaxed_in": "r²SCAN", "starting_structure": "a guess, made by putting other elements into another crystal's structure, and relaxing or resizing it with learned potentials"}, "values": {"filled_shells": {"Pd 4d": {"electrons_per_atom": 9.3, "centre_eV": -3.24, "lower_mark_eV": -5.4, "upper_mark_eV": -1.4}, "Ge 4s": {"electrons_per_atom": 1.5, "centre_eV": -8.72, "lower_mark_eV": -10.4, "upper_mark_eV": -1.4}, "Ge 4p": {"electrons_per_atom": 2.6, "centre_eV": -4.31, "lower_mark_eV": -6.1, "upper_mark_eV": -1.1}, "Si 3p": {"electrons_per_atom": 2.8, "centre_eV": -4.23, "lower_mark_eV": -6.3, "upper_mark_eV": -0.8}}, "states_at_the_fermi_level_per_eV_per_atom": 0.15, "mean_states_per_eV_per_atom_in_ranges_from_the_fermi_level": {"−1.5 to 0 eV": 0.66, "−0.3 to 0 eV": 0.15, "0 to 0.3 eV": 0.16, "0 to 1.5 eV": 0.34}, "shares_at_the_fermi_level_percent": {"Pd 4d": 41, "Ge 4p": 23, "Si 3p": 17, "Ge 4s": 4, "the rest": 14}, "states_at_the_fermi_level_per_eV_per_atom_of_its_element": {"Pd 4d": 0.086, "Ge 4s": 0.042, "Ge 4p": 0.24, "Si 3p": 0.18}}, "ground_state": {"method": "r²SCAN", "program": "our DFT code", "energy_above_hull_meV_per_atom": 54, "magnetic_order": "none"}, "notes_on_the_results": {"notes": ["Within 1.5 eV of the Fermi level the density of states, per eV and atom and averaged over about 0.1 eV, is highest (1.12) at −1.25 eV. Within 1.5 eV of the Fermi level it is lowest (0.14) at −0.05 eV."]}, "run_times": {"this_property": ["Our DFT code, r²SCAN single point with density of states (7 atoms, 405 k-points, 2,890-point k-mesh for the density of states): 33 s on 4 vCPUs (AMD EPYC)."]}}